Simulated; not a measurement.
{"series": "Cu clusters on bare GaAs(110)", "what_changes": "the number of atoms", "about": "These values are gathered from the members' own records, and the series may have further members that aren't given here. A pair of members is compared in the methods that have both. The methods disagree on it if two put it in opposite orders, each by more than any stated margin, and it's otherwise too close to tell if one is within that margin. Signs are counted likewise. A percentage is null where the mean size is within the margin. Agreement between methods doesn't show that they're right.", "quantities": [{"quantity": "heaped less flat, for the whole cluster (positive if flat is lower), in eV", "methods_and_checks": ["Slab DFT in our DFT code, on the lowest flat and heaped clusters that a search with learned potentials and DFT found. Each semilocal method relaxed those, and any hybrid's or VASP's values are single points. A positive binding is a gain. One that breaks or much stretches a bond of the slab counts as reacted, and is used only where no other was found, or where most clusters react. A cluster is heaped if an atom sits on top of others, or stands over 1.2 Å above one and clearly further from the slab, so an upright one counts. Any other is called flat, and can be tilted, puckered or even three-dimensional. Either may be a saddle. This method missed our own marks against measurements. In r²SCAN+rVV10, dimers' binding on metals had a median error of 47% (0.09 eV; always guessing the measured median gives 34%), too strong in 6 of 14, with the right sign in 10 of 11 changes over 0.1 eV. Lone atoms' binding, nearly all on metals, had a median error of 26% (0.53 eV; always guessing the measured median gives 15%), too strong in 21 of 26, with the right sign in 48 of 62 changes over 0.1 eV. Whether the flat cluster of six is the lower gave the observed wetting in 50 of 59 pairs, and wrongly said 'wets' in 9 and 'does not wet' in 0, while guessing that metals alone are wetted gets 50. No nitride, silica or passivated face was among these. The search can miss a form's lowest cluster, and the slab, its mesh or a sheet's cell can be too small. A search of twice the effort from another seed, on 25 random pairs whose surface mostly stays intact, ended over 0.1 eV lower for 8 of 129 structures and as much higher for 1 (by at most 1.2 eV, or 11% of that one's binding against free atoms). It found 6 forms that the first hadn't, and missed 3. With a denser mesh (and a metal one layer thicker) or a wider sheet, the binding per atom of 12 clusters of four against free atoms moved by at most 0.09 eV (2%). Heaped less flat moved by at most 0.11 eV (10% of its mean size), but for one case whose new search missed the lowest heap, by 2.0 eV."], "members": [{"member": "2 atoms", "note": "Its heaped form reaches 2.6 Å deeper than the flat one, into the surface or a hollow of it, and so isn't a mound on top. Its own record lists doubts.", "r²SCAN+rVV10": 0.87, "HSE06+D3(BJ)": 1.03}, {"member": "3 atoms", "note": "Its heaped form reaches 2.4 Å deeper than the flat one, into the surface or a hollow of it, and so isn't a mound on top. Its own record lists doubts.", "r²SCAN+rVV10": 0.01, "PBEsol": -0.04, "rev-vdW-DF2": 0.08}, {"member": "4 atoms", "note": "Its flat form's atoms differ in height by 1.6 Å, so that form isn't a level layer. Its heaped form reaches 0.9 Å deeper than the flat one, into the surface or a hollow of it, and so isn't a mound on top. Its own record lists doubts.", "r²SCAN+rVV10": -0.04, "PBEsol": -0.07, "rev-vdW-DF2": -0.06, "HSE06+D3(BJ)": -0.17}, {"member": "5 atoms", "note": "Its flat form's atoms differ in height by 2.6 Å, so that form isn't a level layer. Its own record lists doubts.", "r²SCAN+rVV10": -0.32, "PBEsol": -0.35, "rev-vdW-DF2": -0.33}, {"member": "6 atoms", "note": "Its flat form's atoms differ in height by 0.9 Å, so that form isn't a level layer. Its heaped form reaches 2.2 Å deeper than the flat one, into the surface or a hollow of it, and so isn't a mound on top. Its own record lists doubts.", "r²SCAN+rVV10": -0.25, "PBEsol": -0.6, "rev-vdW-DF2": -0.32, "HSE06+D3(BJ)": -0.74}], "agreement": {"margin": 0.05, "all methods": {"on_each_member's_sign": {"agree": 3, "disagree": 0, "too_close_to_tell": 2}, "on_each_pair's_order": {"agree": 6, "disagree": 1, "too_close_to_tell": 1}}, "PBEsol against r²SCAN+rVV10": {"on_each_member's_sign": {"agree": 2, "disagree": 0, "too_close_to_tell": 2}, "on_each_pair's_order": {"agree": 4, "disagree": 1, "too_close_to_tell": 1}, "mean_difference": -0.115, "mean_absolute_difference_as_percent_of_the_mean_size": 74.2, "mean_absolute_difference_in_changes_between_members_as_percent_of_their_mean_size": 81.7}, "rev-vdW-DF2 against r²SCAN+rVV10": {"on_each_member's_sign": {"agree": 2, "disagree": 0, "too_close_to_tell": 2}, "on_each_pair's_order": {"agree": 4, "disagree": 0, "too_close_to_tell": 2}, "mean_difference": -0.0075, "mean_absolute_difference_as_percent_of_the_mean_size": 27.4, "mean_absolute_difference_in_changes_between_members_as_percent_of_their_mean_size": 35.8}, "HSE06+D3(BJ) against r²SCAN+rVV10": {"on_each_member's_sign": {"agree": 2, "disagree": 0, "too_close_to_tell": 1}, "on_each_pair's_order": {"agree": 3, "disagree": 0}, "mean_difference": -0.153, "mean_absolute_difference_as_percent_of_the_mean_size": 67.2, "mean_absolute_difference_in_changes_between_members_as_percent_of_their_mean_size": 58.0}}}, {"quantity": "binding of the last atom, against a lone adatom, in eV", "methods_and_checks": ["Slab DFT in our DFT code, on the lowest flat and heaped clusters that a search with learned potentials and DFT found. Each semilocal method relaxed those, and any hybrid's or VASP's values are single points. A positive binding is a gain. One that breaks or much stretches a bond of the slab counts as reacted, and is used only where no other was found, or where most clusters react. A cluster is heaped if an atom sits on top of others, or stands over 1.2 Å above one and clearly further from the slab, so an upright one counts. Any other is called flat, and can be tilted, puckered or even three-dimensional. Either may be a saddle. This method missed our own marks against measurements. In r²SCAN+rVV10, dimers' binding on metals had a median error of 47% (0.09 eV; always guessing the measured median gives 34%), too strong in 6 of 14, with the right sign in 10 of 11 changes over 0.1 eV. Lone atoms' binding, nearly all on metals, had a median error of 26% (0.53 eV; always guessing the measured median gives 15%), too strong in 21 of 26, with the right sign in 48 of 62 changes over 0.1 eV. Whether the flat cluster of six is the lower gave the observed wetting in 50 of 59 pairs, and wrongly said 'wets' in 9 and 'does not wet' in 0, while guessing that metals alone are wetted gets 50. No nitride, silica or passivated face was among these. The search can miss a form's lowest cluster, and the slab, its mesh or a sheet's cell can be too small. A search of twice the effort from another seed, on 25 random pairs whose surface mostly stays intact, ended over 0.1 eV lower for 8 of 129 structures and as much higher for 1 (by at most 1.2 eV, or 11% of that one's binding against free atoms). It found 6 forms that the first hadn't, and missed 3. With a denser mesh (and a metal one layer thicker) or a wider sheet, the binding per atom of 12 clusters of four against free atoms moved by at most 0.09 eV (2%). Heaped less flat moved by at most 0.11 eV (10% of its mean size), but for one case whose new search missed the lowest heap, by 2.0 eV."], "members": [{"member": "2 atoms", "note": "Its heaped form reaches 2.6 Å deeper than the flat one, into the surface or a hollow of it, and so isn't a mound on top. Its own record lists doubts.", "r²SCAN+rVV10": 1.13, "rev-vdW-DF2": 1.14, "HSE06+D3(BJ)": 1.23}, {"member": "3 atoms", "note": "Its heaped form reaches 2.4 Å deeper than the flat one, into the surface or a hollow of it, and so isn't a mound on top. Its own record lists doubts.", "r²SCAN+rVV10": 0.36, "rev-vdW-DF2": 0.44}, {"member": "5 atoms", "note": "Its flat form's atoms differ in height by 2.6 Å, so that form isn't a level layer. Its own record lists doubts.", "r²SCAN+rVV10": 0.82, "rev-vdW-DF2": 0.74}, {"member": "6 atoms", "note": "Its flat form's atoms differ in height by 0.9 Å, so that form isn't a level layer. Its heaped form reaches 2.2 Å deeper than the flat one, into the surface or a hollow of it, and so isn't a mound on top. Its own record lists doubts.", "r²SCAN+rVV10": 0.65, "rev-vdW-DF2": 0.71}], "agreement": {"margin": 0.05, "all methods": {"on_each_member's_sign": {"agree": 4, "disagree": 0}, "on_each_pair's_order": {"agree": 5, "disagree": 0, "too_close_to_tell": 1}}, "rev-vdW-DF2 against r²SCAN+rVV10": {"on_each_member's_sign": {"agree": 4, "disagree": 0}, "on_each_pair's_order": {"agree": 5, "disagree": 0, "too_close_to_tell": 1}, "mean_difference": 0.0175, "mean_absolute_difference_as_percent_of_the_mean_size": 7.8, "mean_absolute_difference_in_changes_between_members_as_percent_of_their_mean_size": 21.4}}}, {"quantity": "energy per atom over the bulk metal, in eV", "methods_and_checks": ["Slab DFT in our DFT code, on the lowest flat and heaped clusters that a search with learned potentials and DFT found. Each semilocal method relaxed those, and any hybrid's or VASP's values are single points. A positive binding is a gain. One that breaks or much stretches a bond of the slab counts as reacted, and is used only where no other was found, or where most clusters react. A cluster is heaped if an atom sits on top of others, or stands over 1.2 Å above one and clearly further from the slab, so an upright one counts. Any other is called flat, and can be tilted, puckered or even three-dimensional. Either may be a saddle. This method missed our own marks against measurements. In r²SCAN+rVV10, dimers' binding on metals had a median error of 47% (0.09 eV; always guessing the measured median gives 34%), too strong in 6 of 14, with the right sign in 10 of 11 changes over 0.1 eV. Lone atoms' binding, nearly all on metals, had a median error of 26% (0.53 eV; always guessing the measured median gives 15%), too strong in 21 of 26, with the right sign in 48 of 62 changes over 0.1 eV. Whether the flat cluster of six is the lower gave the observed wetting in 50 of 59 pairs, and wrongly said 'wets' in 9 and 'does not wet' in 0, while guessing that metals alone are wetted gets 50. No nitride, silica or passivated face was among these. The search can miss a form's lowest cluster, and the slab, its mesh or a sheet's cell can be too small. A search of twice the effort from another seed, on 25 random pairs whose surface mostly stays intact, ended over 0.1 eV lower for 8 of 129 structures and as much higher for 1 (by at most 1.2 eV, or 11% of that one's binding against free atoms). It found 6 forms that the first hadn't, and missed 3. With a denser mesh (and a metal one layer thicker) or a wider sheet, the binding per atom of 12 clusters of four against free atoms moved by at most 0.09 eV (2%). Heaped less flat moved by at most 0.11 eV (10% of its mean size), but for one case whose new search missed the lowest heap, by 2.0 eV."], "members": [{"member": "2 atoms", "note": "Its heaped form reaches 2.6 Å deeper than the flat one, into the surface or a hollow of it, and so isn't a mound on top. Its own record lists doubts.", "r²SCAN+rVV10": 1.1, "PBEsol": 1.03, "rev-vdW-DF2": 0.94}, {"member": "3 atoms", "note": "Its heaped form reaches 2.4 Å deeper than the flat one, into the surface or a hollow of it, and so isn't a mound on top. Its own record lists doubts.", "r²SCAN+rVV10": 1.17, "PBEsol": 1.03, "rev-vdW-DF2": 0.99}, {"member": "4 atoms", "note": "Its flat form's atoms differ in height by 1.6 Å, so that form isn't a level layer. Its heaped form reaches 0.9 Å deeper than the flat one, into the surface or a hollow of it, and so isn't a mound on top. Its own record lists doubts.", "r²SCAN+rVV10": 0.98, "PBEsol": 0.86, "rev-vdW-DF2": 0.83}, {"member": "5 atoms", "note": "Its flat form's atoms differ in height by 2.6 Å, so that form isn't a level layer. Its own record lists doubts.", "r²SCAN+rVV10": 0.96, "PBEsol": 0.83, "rev-vdW-DF2": 0.82}, {"member": "6 atoms", "note": "Its flat form's atoms differ in height by 0.9 Å, so that form isn't a level layer. Its heaped form reaches 2.2 Å deeper than the flat one, into the surface or a hollow of it, and so isn't a mound on top. Its own record lists doubts.", "r²SCAN+rVV10": 0.96, "PBEsol": 0.84, "rev-vdW-DF2": 0.82}], "agreement": {"margin": 0.04, "all methods": {"on_each_member's_sign": {"agree": 5, "disagree": 0}, "on_each_pair's_order": {"agree": 6, "disagree": 0, "too_close_to_tell": 4}}, "PBEsol against r²SCAN+rVV10": {"on_each_member's_sign": {"agree": 5, "disagree": 0}, "on_each_pair's_order": {"agree": 6, "disagree": 0, "too_close_to_tell": 4}, "mean_difference": -0.116, "mean_absolute_difference_as_percent_of_the_mean_size": 11.2, "mean_absolute_difference_in_changes_between_members_as_percent_of_their_mean_size": 26.8}, "rev-vdW-DF2 against r²SCAN+rVV10": {"on_each_member's_sign": {"agree": 5, "disagree": 0}, "on_each_pair's_order": {"agree": 7, "disagree": 0, "too_close_to_tell": 3}, "mean_difference": -0.154, "mean_absolute_difference_as_percent_of_the_mean_size": 14.9, "mean_absolute_difference_in_changes_between_members_as_percent_of_their_mean_size": 17.9}}}]}